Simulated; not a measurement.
{"film": "amorphous In–Ga oxide (In:Ga = 1:2)", "defect": "an added N₂ molecule", "series": "N₂ molecules in amorphous In–Ga oxide (In:Ga = 1:2), from site to site", "method": "Plane-wave PAW DFT in our DFT code, at the one k-point (¼, ¼, ¼) and at the film's own fixed lattice. r²SCAN found the structures, with the middle of a smooth cutoff at 330 eV in the searches and then at 540 eV. HSE06, DD-PBE0 and HISS are single points at those structures, at 510 eV. DD-PBE0 has 1/ε∞ = 0.284 of exact exchange, by the film's calculated ε∞, and HISS is a double range-separated hybrid. An even number of electrons was relaxed without spin, and then tested for a lower magnetic state in r²SCAN, but not in the hybrids. \"HSE06, relaxed\" is no single point, but has each structure converged again in HSE06. At each charge DFT relaxed starting structures about the site. Where a first round of those gave a form of the wanted sort, with an even number of electrons, a learned potential proposed more. The lowest form of that sort was taken, which needn't be the lowest in the cell. Where hops were searched, it then settled, step by step, into any lower minimum that it reaches with its charge kept, either over less than 0.2 eV or, if that minimum is no hop away, by a way no higher than its lowest hop. The film wasn't annealed about it. Only whole, neutral N₂ was searched. The first starts lay within about 3.5 Å of the chosen O, and were followed wherever they relaxed to. No dispersion correction was added, which would lower a molecule's energy in the film. Its turning and rattling are treated as harmonic vibrations, which is crude in a wide void. A formation energy counts from the free molecule at rest. The edges are from a 2×2×2 mesh through Γ. Electrons that spread over more than a quarter of the atoms are the band's, and give no value. Atoms' charges and spins, lengths and harmonic wavenumbers are r²SCAN's, the last with all but the defect's own atoms held. A free energy adds the ideal gases, those atoms' modes and an O₂'s spin states, less the chosen O's three modes for each O of the film that those atoms include or replace, and no other change in the film's vibrations or edges. To see whether the glass itself had relaxed, each of r²SCAN's forms was undone and relaxed, which can miss a gain. A form one hop away wasn't, and may include one. It's the end of a hop that was recorded, and others may end lower. In, Ga and Zn count as bonded to O, F or N within 2.65, 2.35 and 2.5 Å, and to Cl within 0.35 more. Two anions are bonded within 2.1 Å, or 2.3 with Cl. A metal's count of O leaves out an added O₂. Its bond to O is broken or made if it passes that length by 0.15 Å on both sides. Coordinates are in Å from the middle of the defect's anions, or from the O that has most of a lone hole, as are a form's distances to the chosen site and to other forms. The film's change leaves out any atom that is added or taken out, with its bonds.", "film's_making": "The film is modelled by 8 cubic, periodic and stoichiometric cells of 180 atoms, with no surface and no hydrogen of their own. A learned potential cooled each from a melt, at 10 K/ps from 1,900 to 700 K, at no pressure. r²SCAN relaxed the cells to zero pressure, though a cube keeps a shear stress of about 1 GPa, and aged them: it put a vacancy (neutral, and +2) or a proton at each O, or a hydride beside each metal atom, relaxed, undid that and relaxed again, and kept any form that was over 0.04 eV lower with no O–O or metal–metal bond. A wider search can still find lower ones. A sputtered or ALD film isn't made so, and its structure may differ.", "known_errors": "At 30 sites of ten such defects in three compositions, r²SCAN's search was repeated with up to twice the starts and other random shakes. Of their 55 forms, 51 kept their energy within 0.05 eV. The other four differed by 0.3 to 0.5 eV (20 to 35% of r²SCAN's mean gap), two each way, so a search can miss a lower form. In cells four times as large, relaxed again in r²SCAN at the lower cutoff and with no new search, 55 formation energies moved by 0.13 eV, and 39 levels by 0.12 (root mean squares; both about 9% of that gap). Those of charged added O, of two holes and of two trapped electrons moved by up to 0.5. At the same structures, 16 r²SCAN levels differed in VASP by 0.04 eV, and 47 formation energies by 0.08 (root mean squares; 3 and 6% of that gap).", "lab_check": "No energy or level of this defect in an amorphous film was compared with a measurement, so those and their trends with composition are unchecked.", "cell": {"atoms": "In24 Ga48 O108", "side_Å": 13.1, "film's_density_g/cm³": 5.82}, "site": "cell 4, site 116, an O that was chosen beside its cell's widest void", "cell's_gap_eV": {"r²SCAN": 1.86, "HSE06": 2.96, "DD-PBE0": 4.0, "HISS": 3.95, "HSE06, relaxed": 3.01}, "charges": [{"charge": "0", "starting_structures": "27", "it_is": "an N₂ molecule", "bonds": ["N–N at 1.095 Å"], "its_anions": [{"atom": "N", "its_metals_(and_how_many_O_each_has)": "none", "Bader_charge_e": -0.08}, {"atom": "N", "its_metals_(and_how_many_O_each_has)": "none", "Bader_charge_e": -0.02}], "from_the_chosen_site_Å": 2.22, "film's_change": {"furthest_move": "O by 0.43 Å"}, "its_own_atoms'_wavenumbers_cm⁻¹": [2375, 295, 273, 231, 172, 127], "formation_energy_eV": {"r²SCAN": 1.17, "HSE06": 1.53, "DD-PBE0": 1.49, "HISS": 1.4, "HSE06, relaxed": 1.53}, "to_add_for_a_free_energy_eV": {"against": "1 bar of N₂", "100 °C": 0.62}}], "note_on_the_runs": "A run of rough relaxations has up to four, with the time of all and the steps of the longest.", "run_times": ["rough r²SCAN relaxations of a search, in our DFT code, 8 runs (180 to 182 atoms): 111 to 881 s each on 4 vCPUs (AMD EPYC).", "relaxations with a learned potential, and not DFT (182 atoms): 7 s on one shared H100.", "r²SCAN relaxation and single point, in our DFT code (182 atoms): 237 s on 8 vCPUs (Intel Xeon).", "single points in HSE06, DD-PBE0, HISS, with the search for lower states, in our DFT code (182 atoms): 76 s on one H100.", "HSE06 relaxation and single point, in our DFT code (182 atoms): 26 s on one H100.", "r²SCAN force constants by finite differences, in our DFT code, 2 runs (180 to 182 atoms): 229 to 2,339 s each on 8 vCPUs (AMD EPYC, Intel Xeon).", "the molecule N₂ in each method, with its modes, in our DFT code (2 atoms): 132 s on 8 vCPUs (AMD EPYC).", "rough r²SCAN relaxations of a search, in our DFT code (180 atoms): 8 s on one H200.", "r²SCAN relaxation and single point, in our DFT code (180 atoms): 12 s on one H200.", "single points in HSE06, DD-PBE0, HISS, with the search for lower states, in our DFT code (180 atoms): 38 s on one H200.", "HSE06 relaxation and single point, in our DFT code (180 atoms): 19 s on one H200.", "single points in r²SCAN, HSE06, DD-PBE0, HISS, with the search for lower states, in our DFT code (180 atoms): 125 s on one H200.", "single points in HSE06, with the search for lower states, in our DFT code (180 atoms): 38 s on one H200."]}